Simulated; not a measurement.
{"formula": "TiTa2S4", "space_group": "C2/m", "property": "Bader charges", "method": {"name": "r²SCAN, with Bader's analysis of the density", "program": "our DFT code", "known_error": "In our tests on over 100 crystals, our DFT code's and VASP's mean charges of an element differed by 0.01 e in the median, and by about 0.3 e at most, in perchlorates, where our DFT code's match a calculation with all the electrons."}, "notes": ["Sites are numbered by element in the order of the structure's list, and are given only where an element's atoms differ by 0.05 e or more.", "A Bader charge is not an oxidation state: in a salt it's usually smaller, and in an alloy it also counts how the atoms share the space.", "Our own script averages the atoms' charges, and gives any maximum of the density on a bond between two like atoms of a non-metal or metalloid to those atoms.", "Electrons between the atoms, as in an electride, count as an atom's unless the density has a maximum there.", "The values leave out spin–orbit coupling.", "The remaining notes are on the crystal's structure and ground state.", "Without a U, r²SCAN can turn an insulating sulfide or selenide with moments into a metal, as r²SCAN did GaV₄S₈ in our tests, though most such metals had no gap in HSE06 either.", "r²SCAN can give a metal moments that are too large, or that the real one lacks, and can choose the wrong order."], "caution": "The crystal's structure or ground state is in some doubt; see the notes after the results.", "values": {"mean_charges_e": {"Ti": 1.57, "Ta": 1.53, "S": -1.16}, "charges_of_unlike_sites_e": {"S1": -1.1, "S2": -1.22}, "mean_basin_volumes_Å3": {"Ti": 10.2, "Ta": 13.2, "S": 21.4}}, "structure": {"cell": {"a": 13.35, "b": 3.343, "c": 6.029, "beta": 114.57}, "sites": [["Ti", "2a", 0, 0, 0], ["Ta", "4i", 0.2581, 0, 0.316], ["S", "4i", 0.1059, 0, 0.4451], ["S", "4i", 0.361, 0, 0.0203]], "relaxed_in": "r²SCAN", "starting_structure": "a guess, made by putting other elements into a known structure and scaling its cell"}, "ground_state": {"method": "r²SCAN", "program": "our DFT code", "energy_above_hull_meV_per_atom": 73, "magnetic_order": "antiferromagnetic", "kind_of_order_is_decided_in_this_method": false}, "notes_on_the_results": {"notes": ["The remaining notes are on the crystal's structure and ground state.", "The magnetic order is undecided, since the lowest states are too close to rank with confidence.", "In its magnetic order, a distortion shifts atoms by up to 0.09 Å, which is averaged out in the structure that is given."]}, "run_times": {"this_property": ["Our DFT code, r²SCAN single point with Bader charges (28 atoms, 240 k-points, spin-polarised): 2.5 min on 16 vCPUs (AMD EPYC)."]}}